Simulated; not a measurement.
{"property": "nucleation of a metal on a surface: a small cluster, flat against heaped", "metal": "Ti", "atoms": 4, "substrate": "Ti(0001)", "series": ["Ti clusters on Ti(0001), by the number of atoms", "Clusters of 4 atoms on Ti(0001), by the metal", "Clusters of 4 Ti atoms, by the substrate"], "slab": "The slab was cut from the bulk crystal, and its lowest 32 atoms are held. Its cell has 64 atoms.", "method": "Plane-wave PAW DFT, with a dipole correction, a 3×3 k-mesh and 0.15 eV of Gaussian smearing, from which the energies are extrapolated to none. PBEsol (cutoff 420 eV) chose the structures. r²SCAN+rVV10 (450 eV) and RPBE (420 eV) relaxed those again wherever they give a value, with no wider search. Each of these has its own lattice constant, with r²SCAN+rVV10's c/a. In the DFT code each final energy had a search for lower electronic states with collinear spins, which doesn't try every magnetic order. There is no spin–orbit, zero-point or thermal term, and no vibrations were calculated. The free atom is in each method's lowest state, which needn't be the real atom's.", "search": "The learned potentials PET-MAD-S v1.6.0 and PET-OMat-S v1.0.0 (with D3) relaxed 216 random, grown and altered starts, and any that split or came within 4.3 Å of its periodic image was dropped. PBEsol at 420 eV on a 2×2 k-mesh shifted off Γ began to relax 12 of their low structures, and went on with 7, of which 4 had the full settings. A potential also chose some of the relaxations' steps, but every structure here ends on DFT's own forces (at most 0.06 eV/Å, or 0.08 in the other relaxed methods).", "definitions": "A cluster is heaped if an atom sits on top of others, or stands over 1.2 Å above one and clearly further from the slab, so an upright one counts. Any other is called flat, and can be tilted, puckered or even three-dimensional. Either may be a saddle. One under which a bond of the slab has parted counts apart, as reacted. Reactions, alloying and defects weren't searched for. But for their difference, the energies are of the lower of flat and heaped, and a positive binding is a gain.", "known_errors": "This method missed our own marks against measurements. In r²SCAN+rVV10, dimers' binding on metals had a median error of 47% (0.09 eV; always guessing the measured median gives 34%), too strong in 6 of 14, with the right sign in 10 of 11 changes over 0.1 eV. Lone atoms' binding, nearly all on metals, had a median error of 26% (0.53 eV; always guessing the measured median gives 15%), too strong in 21 of 26, with the right sign in 48 of 62 changes over 0.1 eV. Whether the flat cluster of six is the lower gave the observed wetting in 50 of 59 pairs, and wrongly said 'wets' in 9 and 'does not wet' in 0, while guessing that metals alone are wetted gets 50. No nitride, silica or passivated face was among these. A search of twice the effort from another seed, on 25 random pairs of this sort, ended over 0.1 eV lower for 8 of 129 structures and as much higher for 1 (by at most 1.2 eV, or 11% of that one's binding against free atoms). It found 6 forms that the first hadn't, and missed 3. With a denser mesh (and a metal one layer thicker) or a wider sheet, the binding per atom of 12 clusters of four against free atoms moved by at most 0.09 eV (2%). Heaped less flat moved by at most 0.11 eV (10% of its mean size), but for one case whose new search missed the lowest heap, by 2.0 eV.", "doubts": ["Some of these results are doubtful; see the notes after them."], "energies_eV": {"heaped less flat, for the whole cluster (positive if flat is lower)": {"PBEsol": 2.31, "RPBE": 1.92}, "binding per atom, against lone adatoms": {"PBEsol": 0.37, "r²SCAN+rVV10": 0.11, "RPBE": 0.3}, "binding of the last atom, against a lone adatom": {"PBEsol": 0.27, "r²SCAN+rVV10": 0.18, "RPBE": 0.21}, "energy per atom over the bulk metal": {"PBEsol": 0.37, "r²SCAN+rVV10": 0.57, "RPBE": 0.41}, "binding per atom, against free atoms": {"PBEsol": 5.46, "r²SCAN+rVV10": 4.31, "RPBE": 4.41}, "binding against two clusters, of 2 and 2 atoms": {"PBEsol": 0.93, "r²SCAN+rVV10": 0.42, "RPBE": 0.68}}, "agreement_on_the_sign": {"heaped less flat, for the whole cluster (positive if flat is lower)": "all 2 methods agree", "binding per atom, against lone adatoms": "all 3 methods agree"}, "changes_of_form": ["In r²SCAN+rVV10 the heaped cluster became flat."], "structures_in_PBEsol": {"surface_cell_ang": [[11.6, 0.0], [5.8, 10.05]], "flat": {"shape": "planar", "raised_atoms": 0, "distances_between_neighbours_ang": [2.64, 2.69, 2.71, 2.85, 2.96], "each_atom's_nearest_in_the_slab_ang": ["Ti 2.58, Ti 2.67, Ti 2.86", "Ti 2.56, Ti 2.66, Ti 2.72", "Ti 2.55, Ti 2.58", "Ti 2.66, Ti 2.71, Ti 2.85"], "heights_over_the_clean_slab's_highest_atom_but_H_ang": [2.08, 1.94, 1.97, 2.16], "largest_move_of_a_slab_atom_but_H_ang": 0.22, "atoms'_Hirshfeld_moments_muB": [0.0, 0.0, 0.0, 0.0], "moment_of_the_cell_muB": 11.4, "work_function_eV": 3.58, "binding_within_the_cluster_lifted_off_and_frozen_eV": 8.44, "binding_of_that_frozen_cluster_to_the_slab_eV": 13.39, "distance_to_its_periodic_image_ang": 7.3, "atoms_from_its_middle_ang": ["Ti -1.22 -0.13 0.05", "Ti 0.24 -2.42 -0.10", "Ti -0.47 2.39 -0.07", "Ti 1.45 0.15 0.12"], "nearest_slab_atoms_ang": ["Ti 0.22 1.05 -2.12", "Ti 0.30 -3.82 -2.24", "Ti -1.21 -1.44 -2.18", "Ti -1.15 3.69 -2.19", "Ti 1.71 -1.37 -2.05", "Ti -2.48 1.22 -1.88", "Ti 3.05 1.13 -2.02", "Ti 1.63 3.54 -1.94"]}, "heaped": {"shape": "three-dimensional", "raised_atoms": 1, "distances_between_neighbours_ang": [2.5, 2.52, 2.52, 2.68, 2.68, 2.68], "each_atom's_nearest_in_the_slab_ang": ["Ti 2.70, Ti 2.79, Ti 2.79", "Ti 2.70, Ti 2.79, Ti 2.79", "Ti 2.69, Ti 2.79, Ti 2.79", "Ti 4.18"], "heights_over_the_clean_slab's_highest_atom_but_H_ang": [2.17, 2.17, 2.17, 4.15], "largest_move_of_a_slab_atom_but_H_ang": 0.15, "atoms'_Hirshfeld_moments_muB": [0.1, 0.1, 0.1, 0.9], "moment_of_the_cell_muB": 13.7, "work_function_eV": 3.63, "binding_within_the_cluster_lifted_off_and_frozen_eV": 10.49, "binding_of_that_frozen_cluster_to_the_slab_eV": 9.03, "distance_to_its_periodic_image_ang": 8.9, "atoms_from_its_middle_ang": ["Ti 0.00 1.55 -0.49", "Ti 1.35 -0.77 -0.50", "Ti -1.34 -0.77 -0.49", "Ti -0.01 0.00 1.48"], "nearest_slab_atoms_ang": ["Ti 0.00 0.00 -2.70", "Ti 2.83 0.00 -2.72", "Ti 1.41 -2.45 -2.72", "Ti 1.42 2.45 -2.72", "Ti -1.42 2.45 -2.72", "Ti -1.42 -2.45 -2.72", "Ti -2.84 0.00 -2.72"]}}, "lone_adatom": {"binding_against_the_free_atom_eV": {"PBEsol": 5.09, "r²SCAN+rVV10": 4.2, "RPBE": 4.11}, "in_PBEsol": {"each_atom's_nearest_in_the_slab_ang": ["Ti 2.20"], "heights_over_the_clean_slab's_highest_atom_but_H_ang": [1.8], "largest_move_of_a_slab_atom_but_H_ang": 0.39, "atoms'_Hirshfeld_moments_muB": [1.2], "moment_of_the_cell_muB": 18.3, "work_function_eV": 4.06}}, "free_atom's_unpaired_electrons": {"PBEsol": 4.0, "r²SCAN+rVV10": 4.0, "RPBE": 3.7}, "bulk_metal_cohesive_energy_eV": {"PBEsol": 5.82, "r²SCAN+rVV10": 4.87, "RPBE": 4.81}, "clean_slab_in_PBEsol": {"work_function_eV": 4.47}, "other_runs": "Those of the lone adatom, the clean slab and the other references are in this pair's record of two atoms, and each smaller cluster's in its own.", "notes_on_the_results": {"doubts": ["The program questioned the state or energy of the lone adatom in PBEsol (unconfirmed_state), the flat cluster of 3 in PBEsol (unconfirmed_state), the flat cluster in PBEsol (unconfirmed_state), the heaped cluster in PBEsol (unconfirmed_state) and the clean slab in PBEsol (unconfirmed_state).", "The clean slab is magnetic in PBEsol, r²SCAN+rVV10 and RPBE, which may be an artefact, and the energies there include whatever of that magnetism the metal quenches."]}, "run_times": ["search for a cluster's structures on the learned potential PET-MAD-S v1.6.0 (68 atoms): 512 s on 8 vCPUs (AMD EPYC).", "search for a cluster's structures on the learned potential PET-OMat-S v1.0.0 (68 atoms): 363 s on 8 vCPUs (AMD EPYC).", "PBEsol points of a first look at a cluster (first steps chosen on PET-MAD-S v1.6.0, corrected to them), in the DFT code, 6 runs (68 atoms): 254 to 1,705 s each on 8 vCPUs (AMD EPYC, Intel Xeon).", "PBEsol points of a first look at a cluster (first steps chosen on PET-OMat-S v1.0.0, corrected to them), in the DFT code, 6 runs (68 atoms): 325 to 1,241 s each on 8 vCPUs (AMD EPYC, Intel Xeon).", "PBEsol points that relax a cluster (first steps chosen on PET-MAD-S v1.6.0, corrected to them), in the DFT code, 2 runs (68 atoms): 143 to 2,498 s each on 8 vCPUs (AMD EPYC, Intel Xeon).", "PBEsol points that relax a cluster (first steps chosen on PET-OMat-S v1.0.0, corrected to them), in the DFT code, 2 runs (68 atoms): 712 to 1,979 s each on 8 vCPUs (AMD EPYC, Intel Xeon).", "PBEsol points that relax a cluster, with the search for lower states (first steps chosen on PET-MAD-S v1.6.0, corrected to them), in the DFT code, 2 runs (68 atoms): 1,377 to 1,483 s each on 16 vCPUs (AMD EPYC).", "PBEsol points that relax a cluster, with the search for lower states (first steps chosen on PET-OMat-S v1.0.0, corrected to them), in the DFT code, 2 runs (68 atoms): 1,665 to 1,779 s each on 16 vCPUs (AMD EPYC, Intel Xeon).", "r²SCAN+rVV10 points that relax a cluster, with the search for lower states (first steps chosen on PET-MAD-S v1.6.0, corrected to them), in the DFT code (68 atoms): 2,010 s on 16 vCPUs (AMD EPYC).", "RPBE points that relax a cluster, with the search for lower states (first steps chosen on PET-MAD-S v1.6.0, corrected to them), in the DFT code (68 atoms): 553 s on 16 vCPUs (AMD EPYC).", "PBEsol single points of a cluster lifted off its slab, with the search for lower states, in the DFT code, 2 runs (4 atoms): 66 to 203 s each on 8 vCPUs (AMD EPYC 9755).", "r²SCAN+rVV10 points that relax a cluster, with the search for lower states (first steps chosen on PET-OMat-S v1.0.0, corrected to them), in the DFT code (68 atoms): 3,042 s on 16 vCPUs (AMD EPYC).", "r²SCAN+rVV10 points that relax a cluster, with the search for lower states, in the DFT code (68 atoms): 4,642 s on 16 vCPUs (AMD EPYC 9755).", "RPBE points that relax a cluster, with the search for lower states (first steps chosen on PET-OMat-S v1.0.0, corrected to them), in the DFT code (68 atoms): 907 s on 16 vCPUs (Intel Xeon)."]}